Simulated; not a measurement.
{"formula": "Fr2AgF6", "space_group": "I4/mmm", "property": "effective masses", "method": {"name": "r²SCAN without spin–orbit coupling or phonons, as the bare bands' conductivity masses, averaged over each edge's carriers at 300 K", "program": "The DFT code and BoltzTraP2 26.3.1"}, "notes": ["A carrier's mass is the harmonic mean over directions.", "The distance to the next band is the least at one k-point, among the states within 0.1 eV of the edge.", "The masses are averaged over magnetic domains.", "The moments are held in their order, which a real crystal may have lost at 300 K. Another order, even of nearly the same energy, can halve or double a heavy mass.", "Values are capped at 50 mₑ. A heavier mass is only rough, and the interpolation's noise can make it far too light.", "The remaining notes are on the crystal's structure and ground state.", "Nearly all the compounds of Fr from which the hull is built are copies of like elements' compounds, so a missing competing phase is likelier than usual.", "r²SCAN can choose the wrong magnetic order, or give one to a crystal that really has none."], "caution": "Some of these results are doubtful; see the notes after them.", "structure": {"cell": {"a": 6.676, "c": 8.892}, "sites": [["Fr", "4d", 0, 0.5, 0.25], ["Ag", "2a", 0, 0, 0], ["F", "4e", 0, 0, 0.2134], ["F", "8h", 0.2144, 0.2144, 0]], "relaxed_in": "r²SCAN", "starting_structure": "a guess, made by putting other elements into another crystal's structure, with its cell estimated from like compounds, by learned potentials and a fit to DFT's volumes"}, "values": {"electron_mass_mₑ": 17, "electron_masses_by_direction_mₑ": {"in the ab plane": 23, "along c": 12}, "electron_density_of_states_mass_mₑ": 8.5, "effective_density_of_conduction_states_at_300_K_per_cm3": 6.2e+20, "distance_to_the_next_conduction_band_of_its_spin_eV": 0.35, "hole_mass_mₑ": "over 50", "hole_masses_by_direction_mₑ": {"in the ab plane": "over 50", "along c": "over 50"}, "hole_density_of_states_mass_mₑ": 30, "effective_density_of_valence_states_at_300_K_per_cm3": 4.1e+21, "distance_to_the_next_valence_band_of_its_spin_eV": 0.99}, "ground_state": {"method": "r²SCAN", "program": "dft", "energy_above_hull_meV_per_atom": 0, "magnetic_order": "antiferromagnetic", "kind_of_order_is_decided_in_this_method": false}, "notes_on_the_results": {"notes": ["Holes: 400 mₑ in the ab plane and 1400 along c, with a harmonic mean of 530. Their density-of-states mass, with all bands and valleys, is 29.7 mₑ. At the edge's own wavevector, the next band of its spin lies 1.14 eV lower. Among the states within 0.1 eV of the edge, that vertical distance falls to about 0.99 eV.", "The gap of these bands, 0.57 eV, is well under HSE06's, 2.00, so their edges may be other states than the real ones, or have other shapes.", "The magnetic cell is twice as large as the crystal's primitive cell. That folds the bands, so the next band can be the same one, brought from another wavevector.", "The remaining notes are on the crystal's structure and ground state.", "The crystal's relaxation began in space group Fm-3m with 9 atoms in the primitive cell, and didn't keep that symmetry.", "The magnetic order is undecided, since the lowest states are too close to rank with confidence.", "Without a U, the gap in r²SCAN of a compound with moments on an open d shell can be several times too narrow."], "on_the_method": {"known_error": "We have no test on magnets or on bands as narrow as its electrons' and holes', whose masses depend strongly on the functional, and whose real carriers often hop as small polarons."}}, "run_times": {"this_property": ["r²SCAN single point with band energies, 4 runs (18 atoms, 108 k-points, spin-polarised): from 35 s (bands at 32 k-points) to 2.7 min (bands at 320 k-points) on 16 vCPUs (Intel Xeon), summing to 6.4 min.", "BoltzTraP2, band interpolation and Boltzmann transport (18 atoms, 6 bands, 41 irreducible k-points): 5 s on 4 vCPUs (Intel Xeon).", "Together these used 1.7 vCPU-hours."]}}